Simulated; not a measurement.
{"property": "how strain changes a point defect's energies", "host": "polar orthorhombic HfO2", "formula": "HfO2", "defect": "an interstitial O", "symbol": "O_i", "method": "Plane-wave PAW DFT, in a supercell of 144 sites with one k-point away from Γ, Gaussian smearing of 0.01 eV and no symmetry, at 0 K and without vibrations, dispersion or spin–orbit coupling. Each charge starts from its own lowest site, structure and spin, which a search of many sites, rebonded shapes and random moves had found in r²SCAN and HSE06, without strain and with an older build. HSE06 relaxed the atoms to 0.005 eV/Å without strain, and to 0.01 at each strain of the series. DD-r²SCAN and r²SCAN each moved the atoms again, without strain. Each method has its own lattice and elastic constants, and its cutoff's middle is 510 eV in HSE06, 570 eV in DD-r²SCAN and 570 eV in r²SCAN. DD-r²SCAN is a dielectric-dependent global hybrid on r²SCAN, whose 21.2% of exact exchange is the inverse of r²SCAN's optical permittivity. Each relaxed cell was searched for lower electronic states. A strained one starts from the unstrained structure and magnetic order, so another form may come lower under strain. Dipoles come from the stress less the perfect supercell's, averaged over the defect's own symmetry. Charged formation energies have Kumagai and Oba's correction, with r²SCAN's static permittivity and its slope in the strain. Their dipoles take the band edge's own slope, in place of the program's estimated offset.", "known_error": "Against measurements, and as a share of their mean size, HSE06 missed the volumes of 12 dopants in Si, Ge, GaAs and diamond by 20% on average, the pressure shifts of 16 levels in Si, Ge, GaAs and InP by 19%, and the traceless dipoles of 6 defects in Si and diamond by 26%, with every clear sign right. Most of those levels' shifts are largely the band's own. No other host was checked, and so no oxide or nitride.", "definitions": "Strain and stress are positive in tension. The conventional cell's a lies along x and its b in the plane of x and y, and tensors are listed as xx, yy, zz, yz, xz and xy. The elastic dipole is minus the formation energy's slope in the strain, with the atoms' chemical potentials fixed. The relaxation volume is that energy's slope in the pressure, where 1 Å³ is 6.24 meV/GPa. It's the crystal's change of volume at a fixed number of sites. An atom's listed neighbours are only its nearest, and may leave out bonds that are over about a tenth longer. A charged defect's values depend on where its electrons go, and have the Fermi level tied to the valence band's top unless they name the conduction band. Where a strain splits either edge, dipoles and slopes take its mean, while the series takes the highest valence state and the lowest conduction one. Under biaxial strain the crystal is a film on the named plane with a free face, and under uniaxial stress a bar along the named direction with free sides, both by linear elasticity. The values hold only for the printed form and its copies under the host's symmetry. Any form on an unlike site or along an unlike bond wasn't strained, though it can lie close in energy and have slopes of the other sign.", "notes": ["By the search it can also take the charge +2, at which it wasn't strained."], "host_crystal": {"space_group": "Pca2_1", "a_b_c_Å": {"HSE06": [5.245, 5.034, 5.061], "DD-r²SCAN": [5.226, 5.017, 5.043], "r²SCAN": [5.246, 5.03, 5.059]}, "volume_per_atom_Å3": {"HSE06": 11.14, "DD-r²SCAN": 11.02, "r²SCAN": 11.12}, "bulk_modulus_GPa": {"HSE06": 222, "DD-r²SCAN": 235, "r²SCAN": 223}, "elastic_constants_in_HSE06_GPa": {"C11": 384, "C12": 146, "C13": 108, "C22": 425, "C23": 134, "C33": 416, "C44": 100, "C55": 93, "C66": 137}, "band_gap_eV": {"HSE06": 6.09, "DD-r²SCAN": 6.9, "r²SCAN": 4.94}, "gap_under_pressure_meV_per_GPa": {"HSE06": 8.8, "DD-r²SCAN": 11.3, "r²SCAN": 11.1}, "dipole_to_add_per_unit_charge_for_the_conduction_band_in_HSE06_eV": [-0.1, 2.9, 3.4, 0.0, 0.0, 0.0]}, "states": [{"charge": 0, "net_spin_μB": 0, "structure_in_HSE06": {"point_group_within_0.1_Å": "1", "in_words": "One O has 1 O at 1.42 Å and 2 Hf at 2.09 to 2.16 Å, and lies 0.75 Å from a site of O, which in the perfect crystal has 3 neighbours at a mean 2.10 Å. One O has 1 O at 1.42 Å and 2 Hf at 2.07 to 2.11 Å, and lies 0.72 Å from a site of O, which in the perfect crystal has 3 neighbours at a mean 2.10 Å.", "nearest_atoms_Å": ["O 0.07 0.23 -0.67", "O -0.07 -0.23 0.67", "Hf 0.89 1.61 0.76", "Hf 0.53 -1.27 -2.05", "Hf -1.91 -1.24 0.75"]}, "Bader_charges_and_volumes_in_HSE06": "O -0.72 e and 9.2 Å³; O -0.74 e and 9.4 Å³; the perfect host's Hf +2.78 e and 9.7 Å³; the perfect host's O -1.39 e and 11.9 Å³", "elastic_dipole_eV": {"HSE06": [6.5, 6.7, 14.6, 4.2, -2.3, 3.7], "DD-r²SCAN": [6.4, 6.5, 14.7, 4.5, -2.5, 3.9], "r²SCAN": [6.4, 6.7, 14.5, 4.3, -2.3, 3.7]}, "relaxation_volume_Å3": {"HSE06": 6.7, "DD-r²SCAN": 6.4, "r²SCAN": 6.7}, "slopes_of_the_formation_energy": {"meV_per_%_of_biaxial_strain": {"(0 0 1)": {"HSE06": -46, "DD-r²SCAN": -41, "r²SCAN": -44}}, "meV_per_%_of_strain_under_uniaxial_stress": {"[1 0 0]": {"HSE06": -21, "DD-r²SCAN": -18, "r²SCAN": -19}}}}, {"charge": -2, "net_spin_μB": 0, "structure_in_HSE06": {"point_group_within_0.1_Å": "1", "in_words": "One O lies between the sites, with 3 Hf at 2.07 to 2.09 Å and 4 O at 2.30 to 2.43 Å. One O lies between the sites, with 3 Hf at 2.05 to 2.18 Å and 3 O at 2.30 to 2.40 Å. A site of O, which in the perfect crystal has 3 neighbours at a mean 2.10 Å, is empty, with 1 Hf at 1.89 Å and 2 Hf at 2.12 to 2.18 Å from its middle. The host's other largest moves are O by 0.41 Å and O by 0.36 Å.", "nearest_atoms_Å": ["O -0.27 0.52 1.06", "O 0.24 -0.56 -0.91", "Hf -0.80 -1.45 0.66", "Hf -0.47 0.99 -2.05", "Hf 1.70 1.03 0.71", "Hf -0.47 1.02 3.08", "Hf 1.96 -1.53 -1.83", "O 1.26 0.05 -2.93", "O -1.36 -0.79 2.71", "O 0.85 -2.87 -0.71", "O 1.45 0.18 2.71", "O 0.64 2.60 1.90"]}, "Bader_charges_and_volumes_in_HSE06": "O -1.33 e and 10.1 Å³; O -1.35 e and 10.8 Å³", "elastic_dipole_eV": {"HSE06": [3.5, 10.3, 19.1, -3.1, 2.2, 0.7], "DD-r²SCAN": [3.3, 10.4, 19.7, -3.4, 2.5, 0.9], "r²SCAN": [3.3, 10.0, 19.3, -3.1, 2.4, 0.8]}, "relaxation_volume_Å3": {"HSE06": 7.8, "DD-r²SCAN": 7.6, "r²SCAN": 7.8}, "relaxation_volume_with_the_Fermi_level_at_the_conduction_band_Å3": {"HSE06": 5.0, "DD-r²SCAN": 4.0, "r²SCAN": 4.3}, "slopes_of_the_formation_energy": {"meV_per_%_of_biaxial_strain": {"(0 0 1)": {"HSE06": -26, "DD-r²SCAN": -19, "r²SCAN": -18}}, "meV_per_%_of_strain_under_uniaxial_stress": {"[1 0 0]": {"HSE06": 27, "DD-r²SCAN": 33, "r²SCAN": 30}}}}], "levels": [{"transition": "(0/-2)", "above_the_valence_band_eV": {"HSE06": 2.37, "DD-r²SCAN": 2.71, "r²SCAN": 1.52}, "growth_of_its_distance_from_the_valence_band_meV_per_GPa": {"HSE06": 3, "DD-r²SCAN": 4, "r²SCAN": 4}, "growth_of_its_distance_from_the_conduction_band_meV_per_GPa": {"HSE06": 5, "DD-r²SCAN": 7, "r²SCAN": 8}}], "agreement_of_the_methods": "Each of the defect's volumes and slopes has 3 methods. Of the 8 that aren't close to zero, they agree on every sign, and their range is a median 15% of the largest size. They agree on the order of the charges' volumes.", "series_in_HSE06": {"hydrostatic_pressure": {"volume_change_%": [-1.5, 0.0, 1.5], "pressure_GPa": [3.48, 0.0, -3.15], "band_gap_eV": [6.121, 6.085, 6.062], "charge_0": {"change_in_formation_energy_meV": [140, 0, -140], "mean_distance_from_O_to_its_1_nearest_O_Å": [1.418, 1.42, 1.422]}, "charge_-2": {"change_in_formation_energy_meV": [158, 0, -159], "mean_distance_from_O_to_its_3_nearest_Hf_Å": [2.084, 2.089, 2.098]}, "(0/-2)_above_the_valence_band_eV": [2.38, 2.371, 2.361]}, "biaxial_strain_on_(0 0 1)": {"strain_%": [-2.0, -1.0, 0.0, 1.0, 2.0], "stress_GPa": [-10.51, -5.04, 0.0, 4.52, 8.34], "volume_change_per_unit_strain": 1.42, "band_gap_eV": [6.093, 6.098, 6.085, 6.081, 6.102], "rise_of_the_valence_top_beyond_its_mean_slope_meV": [17, -2, 0, -3, -18], "charge_0": {"change_in_formation_energy_meV": [87, 45, 0, -46, -90], "mean_distance_from_O_to_its_1_nearest_O_Å": [1.417, 1.418, 1.42, 1.422, 1.424]}, "charge_-2": {"change_in_formation_energy_meV": [-67, 7, 0, -43, -113], "mean_distance_from_O_to_its_3_nearest_Hf_Å": [2.078, 2.083, 2.089, 2.099, 2.112]}, "(0/-2)_above_the_valence_band_eV": [2.294, 2.352, 2.371, 2.372, 2.359]}, "uniaxial_stress_along_[1 0 0]": {"strain_%": [-1.0, 0.0, 1.0], "stress_GPa": [-3.36, 0.0, 3.11], "volume_change_per_unit_strain": 0.54, "band_gap_eV": [6.071, 6.085, 6.102], "charge_0": {"change_in_formation_energy_meV": [20, 0, -21], "mean_distance_from_O_to_its_1_nearest_O_Å": [1.419, 1.42, 1.421]}, "charge_-2": {"change_in_formation_energy_meV": [-34, 0, 17], "mean_distance_from_O_to_its_3_nearest_Hf_Å": [2.083, 2.089, 2.099]}, "(0/-2)_above_the_valence_band_eV": [2.343, 2.371, 2.39]}}, "run_times": ["HSE06 relaxation and search for lower states of the perfect supercell, in the DFT code (144 atoms): 43 s on one H200.", "HSE06 relaxation and search for lower states, in the DFT code (145 atoms): 43 s on one H200.", "HSE06 relaxations and searches for lower states under strain of the perfect supercell, in the DFT code, 3 runs (144 atoms): 71 to 142 s each on one H200.", "HSE06 relaxations and searches for lower states under strain, in the DFT code, 2 runs (145 atoms): 265 to 277 s each on one H200.", "HSE06 relaxation and search for lower states, in the DFT code (145 atoms): 47 s on one H100.", "DD-r²SCAN relaxation and search for lower states of the perfect supercell, in the DFT code (144 atoms): 57 s on one H100.", "DD-r²SCAN relaxation and search for lower states, in the DFT code, 2 runs (145 atoms): 63 to 69 s each on one H200.", "r²SCAN relaxation and search for lower states of the perfect supercell, in the DFT code (144 atoms): 171 s on 16 vCPUs (AMD EPYC).", "r²SCAN relaxation and search for lower states, in the DFT code, 2 runs (145 atoms): 129 to 147 s each on 16 vCPUs (AMD EPYC)."]}